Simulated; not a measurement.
{"formula": "CaTa4O8", "space_group": "Cm", "property": "plasma frequency and Fermi velocity", "method": {"name": "r²SCAN", "program": "The DFT code and BoltzTraP2 26.3.1", "known_error": "In our tests on 28 metals, its plasma frequencies missed the measured ones by 13% in the median and were mostly too high, most of all in the magnets Fe and FeSn, at 1.7 and 2.6 times the measured."}, "notes": ["BoltzTraP2 interpolated the bands from 960 irreducible k-points. The sums over the Fermi surface are at 300 K, without spin–orbit coupling. The plasma frequency is Drude's, unscreened. All electrons are taken to have one mean free path λ, which isn't calculated. Correlations that make electrons heavier are left out."], "values": {"plasma_frequency_eV": 1.89, "rms_fermi_velocity_1e5_m_per_s": 3.65, "resistivity_times_mean_free_path_1e-16_ohm_m2": 52.5, "lowest_plasma_frequency_eV": 1.28, "highest_plasma_frequency_eV": 2.31, "resistivity_times_mean_free_path_along_best_axis_1e-16_ohm_m2": 39.2, "resistivity_times_mean_free_path_along_worst_axis_1e-16_ohm_m2": 105}, "structure": {"cell": {"a": 9.642, "b": 10.263, "c": 9.637, "beta": 95}, "sites": [["Ca", "2a", 0, 0, 0], ["Ca", "2a", 0.2529, 0, 0.2491], ["Ca", "2a", 0.5284, 0, 0.5253], ["Ta", "2a", 0.0267, 0, 0.527], ["Ta", "2a", 0.2274, 0, 0.7263], ["Ta", "2a", 0.53, 0, 0.0254], ["Ta", "2a", 0.729, 0, 0.226], ["Ta", "4b", 0.0139, 0.2158, 0.7412], ["Ta", "4b", 0.0173, 0.2827, 0.2415], ["Ta", "4b", 0.2417, 0.2833, 0.0099], ["Ta", "4b", 0.2451, 0.2166, 0.5171], ["O", "4b", 0.0808, 0.3595, 0.8939], ["O", "4b", 0.0907, 0.1345, 0.389], ["O", "4b", 0.1289, 0.1679, 0.127], ["O", "4b", 0.1313, 0.3245, 0.6292], ["O", "4b", 0.1698, 0.1332, 0.8668], ["O", "4b", 0.1738, 0.3638, 0.366], ["O", "4b", 0.3675, 0.3643, 0.1685], ["O", "4b", 0.3694, 0.1337, 0.6713], ["O", "4b", 0.3801, 0.3336, 0.8805], ["O", "4b", 0.3841, 0.1567, 0.3796], ["O", "4b", 0.3907, 0.1338, 0.0884], ["O", "4b", 0.3965, 0.3587, 0.5784]], "relaxed_in": "r²SCAN", "starting_structure": "a guess, made by putting other elements into another crystal's structure, and relaxing or resizing it with learned potentials"}, "ground_state": {"method": "r²SCAN", "program": "dft", "energy_above_hull_meV_per_atom": 0, "magnetic_order": "none"}, "notes_on_the_results": {"notes": ["The plasma frequency is 2.31 eV at 42° from the normal to the ab plane, 1.95 at 42° from a and 1.28 along b, with a root mean square of 1.89.", "The resistivity times λ is 39.2 × 10⁻¹⁶ Ω m² at 36° from the normal to the bc plane, 45.3 at 36° from c and 105 along b, with a harmonic mean of 52.5."]}, "run_times": {"this_property": ["r²SCAN single point with band energies, 7 runs (39 atoms, 96 k-points): from 53 s (bands at 57 k-points) to 6.4 min (bands at 960 k-points) on 16 vCPUs (AMD EPYC), summing to 19 min.", "BoltzTraP2, band interpolation and Boltzmann transport, 4 runs (39 atoms, 5 bands): from 2 s (57 irreducible k-points) to 5 s (960 irreducible k-points) on 4 vCPUs (AMD EPYC), summing to 12 s.", "Together these used 5.0 vCPU-hours."]}}